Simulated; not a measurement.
{"formula": "Fr4KCl5", "space_group": "Immm", "property": "orbital make-up of the electronic states", "method": {"name": "r²SCAN+rVV10, with Löwdin's projections of the states", "program": "our DFT code", "known_error": "In our tests on 61 crystals, our DFT code and VASP agreed within 0.05 eV on a centre and 1 point on a share nine times in ten, but another choice of orbitals often changes a share by 10 to 60% of itself, and typically moves a centre by 0.1 eV, or by 0.3 for an early metal's d and 0.7 for a metal's p."}, "notes": ["Our DFT code projects the states on free atoms' orbitals, made orthogonal by Löwdin's method, and our own script averages over energy, so counts and shares are approximate.", "A shell's centre is the mean energy of the middle 80% of its filled states, over all its element's atoms, and its marks are the means around their 10% and 90% points. Its count includes its share of the bonds, so a formally empty shell has one too.", "Energies are from the valence-band top, and states are counted down to −17 eV. A shell may have gaps between its marks, so its centre is a mean and needn't be a level. Weight in a distant band can pull a mark far out, and the centre too.", "The shares of the highest filled and the lowest empty state are means over any states that are degenerate with them. Those within 0.3 eV can differ, since a flatter band nearby can outweigh that state.", "The values leave out spin–orbit coupling.", "The remaining notes are on the crystal's structure and ground state.", "Nearly all the compounds of Fr from which the hull is built are copies of like elements' compounds, so a missing competing phase is likelier than usual.", "The gap of a halide in r²SCAN+rVV10 is typically 25 to 35% too narrow, by our tests.", "With spin–orbit coupling a gap in r²SCAN+rVV10 is usually too narrow, so it needn't be nearer the real one than the gap without."], "caution": "Some of these results are doubtful; see the notes after them.", "values": {"filled_shells": {"K 3p": {"electrons_per_atom": 6.0, "centre_eV": -11.31, "lower_mark_eV": -11.4, "upper_mark_eV": -11.2}, "Cl 3p": {"electrons_per_atom": 5.8, "centre_eV": -0.42, "lower_mark_eV": -0.9, "upper_mark_eV": -0.1}}, "shares_within_0.3_eV_of_the_valence_band_top_percent": {"Cl 3p": 93, "the rest": 7}, "shares_within_0.3_eV_of_the_conduction_band_bottom_percent": {"Cl 3p": 2, "the rest": 98}, "shares_of_the_highest_filled_state_percent": {"Cl 3p": 90, "the rest": 10}, "shares_of_the_lowest_empty_state_percent": {"the rest": 100}}, "structure": {"cell": {"a": 4.798, "b": 6.932, "c": 24.755}, "sites": [["Fr", "4i", 0, 0, 0.1913], ["Fr", "4i", 0, 0, 0.3997], ["K", "2a", 0, 0, 0], ["Cl", "2d", 0.5, 0, 0.5], ["Cl", "4j", 0.5, 0, 0.0843], ["Cl", "4j", 0.5, 0, 0.2943]], "relaxed_in": "r²SCAN+rVV10", "starting_structure": "a guess, made by putting other elements into another crystal's structure, with its cell estimated from like compounds, by learned potentials and a fit to DFT's volumes"}, "ground_state": {"method": "r²SCAN+rVV10", "program": "our DFT code", "energy_above_hull_meV_per_atom": 55, "magnetic_order": "none"}, "notes_on_the_results": {"notes": ["The highest energy at which K 3p holds most of the states is −11.16 eV, and the next band begins 5.70 eV above that.", "The rest of the states lies in shells that aren't named, such as most elements' outer s, or in no orbital, as between the atoms. At the conduction-band bottom it is so large that the named shells are a poor description. Most metals' empty p shells aren't projected on, so their neighbours' counts and shares take in part of that weight."]}, "run_times": {"this_property": ["Our DFT code, r²SCAN+rVV10 single point with density of states (10 atoms, 6×6×6 k-mesh, 12×12×12 k-mesh for the density of states): 83 s on 16 vCPUs (Intel Xeon)."]}}